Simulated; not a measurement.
{"reaction": "Al(CH3)3 + cyclo[NHSiH2NHSiH2] → Al(cyclo[NSiH2NHSiH2])(CH3)2 + CH4", "site": "cyclo[NHSiH2NHSiH2] stands for a silazane ring of two Si. The surface is silicon nitride.", "what": "Exchange. It breaks Al–C and H–N, and makes Al–N and H–C.", "about": "In area-selective deposition, unwanted growth often starts at a few sites or flaws of the surface that should stay bare. This is one first reaction at such a site, of a precursor, a fragment of one, an inhibitor, a co-reactant or a by-product. The second reactant is a small molecule that stands for one site of a surface, and its other groups only cap the bonds that would go on into the solid. It's free in the gas, so it lacks the solid's stiffness, crowding and neighbouring sites, and a cap that bends round and binds can set a value or a trend. Each molecule is taken as a monomer, though some dimerise, as many of Al's do. The entropies and rates are those of two free molecules, so they don't give a chance of sticking to a surface. The reaction was listed by rule, so the same pair may react faster in another way, and its molecules may never have been made. A complex may be held by a cap, and needn't be the lowest. Formulas show which atoms were joined at the start, and no multiple bonds.", "method": {"program": "PySCF 2.15.1, in Gaussian basis sets with density fitting. Elements beyond Kr have scalar-relativistic core potentials, and lighter ones no relativity.", "search": "The learned potential OrbMol-v2 searched each molecule's shapes, conformers and spins. It sought the path from random guesses with the bonds half made, and by drawing the free molecules together, and followed each saddle down on both sides. Isomers of one complex are taken to interconvert freely.", "structures": "The lowest few forms of each molecule and the lowest path's saddles were relaxed in ωB97X-D3(BJ), in def2-TZVP with def2-SVP on C and H. So were that path's intermediates, and the reactants' complex and the deepest one where the potential binds them by over 34 kJ/mol, in one whole spin. That functional also gave the harmonic vibrations (by finite differences), the dipoles, the Mayer bond orders and the Hirshfeld charges, whose free atoms are spherical, spin-restricted Hartree–Fock ones.", "energies": "Single points on those structures in def2-TZVPD, with no counterpoise correction. ωB97M-V is the main method, and each molecule has the spin that is lowest in it. Open shells are unrestricted, and so is a singlet saddle, pair's complex or molecule with a partly filled d shell, where ωB97X-D3(BJ) finds that lower. Those states were tested for stability only in that functional, from which the others start. The d⁰ molecules of Cr, Ru and Os were tested too, unless a doubt says otherwise, but are taken as open shells only where all four functionals prefer that by 8 kJ/mol or more, since exact exchange favours it. Other singlet molecules are restricted and untested. r²SCAN has no exact exchange, and usually puts barriers too low. Spin–orbit coupling is left out, but for the levels of free O, OH and halogen atoms, which are from separate first-order PBE0 runs in our DFT code.", "CCSD(T)": "On restricted Hartree–Fock orbitals with a frozen core, in def2-TZVPP, plus MP2's change on going to def2-QZVPP. It isn't extrapolated to a complete basis. Transition metals' outer s and p shells, and the d shells of Ga to Br and In to I, are correlated in these valence bases with no counterpoise correction, which overbinds their saddles and complexes (by up to 26 kJ/mol, or 39%, in a few tests in MP2).", "thermal_terms": "Ideal gases at 1 bar, of rigid rotors with unscaled harmonic vibrations, each in one conformer. The entropy of modes under about 100 cm⁻¹ is damped by Grimme's formula. All the methods share these terms.", "rates": "Transition-state theory from the free reactants over each saddle, with Eckart's tunnelling. That is in series with their meeting, as hard spheres 5 Å across, and with the products' parting, by detailed balance with such a meeting (or for a single product, with its falling apart at kT/h). They're forward rates, in the limit of high pressure, with any complex in a steady state. An error of 10 kJ/mol changes one eightfold at 300 °C. The shared entropies' error can be tenfold too, and isn't in the spread."}, "known_errors": ["Against measurements on small molecules, ωB97M-V missed three of our five marks. Its reaction enthalpies are off by 7 kJ/mol on average (8%) in 27 cases with no transition metal, which passed, and by 20 (24%) in 14 with one, which missed. Its 16 rates of abstraction are off threefold on average, which passed. Its 12 other rates are off twentyfold, and their changes between like cases by 106%, which missed. The worst are its only two of transition metals: Ti(NMe2)4 with NH3 is ten million times too slow, for no known reason, and Fe(CO)4 with H2, which changes spin, 20,000 times too fast. Its 20 activation energies are off by 7 kJ/mol (42%), which missed. In that order CCSD(T), which lacks that Ti case, is off by 6%, 16%, elevenfold, eightfold and 21%. Four more cases have no calculated rate. Nearly all the rates are of silanes and germanes, and none is of Mo, W, Ru, Rh or Ir, nor of an exchange between centres, a silylation, an addition to an oxo or a transfer of O.", "In 47 random cases with a rate, most of them small, a separate search from other random starts gave one over ten times higher in 1 (2%), by 300,000 times, and over ten times lower in 2.", "DFT refines only the potential's lowest saddle for a stage, unless that fails. ", "No site's model was checked against a measurement on a surface. So a small difference between two sites may be chance."], "molecules": {"Al(CH3)3": {"spin": "singlet", "reacting_bonds": ["Al–C 1.96 Å, order 1.05"], "dipole_D": 0.01, "symmetry_number": 6}, "cyclo[NHSiH2NHSiH2]": {"spin": "singlet", "reacting_bonds": ["H–N 1.00 Å, order 0.96"], "dipole_D": 0.0, "symmetry_number": 4}, "Al(cyclo[NSiH2NHSiH2])(CH3)2": {"spin": "singlet", "reacting_bonds": ["Al–N 1.78 Å, order 1.10"], "charges_e": ["Al +0.61"], "dipole_D": 0.12, "symmetry_number": 2}, "CH4": {"spin": "singlet", "reacting_bonds": ["H–C 1.10 Å, order 1.00"], "dipole_D": 0.0, "symmetry_number": 12}}, "reaction_enthalpy_at_298_K_kJ_mol": {"ωB97M-V": -122.4, "PW6B95-D3(BJ)": -125.5, "PBE0-D3(BJ)": -121.3, "r²SCAN-D4": -126.7, "CCSD(T)": -127.1, "range": "5.8 kJ/mol, 5% of their mean size", "signs": "agree"}, "of_which_zero_point_kJ_mol": 2.1, "reaction_entropy_at_298_K_J_mol_K": -27.8, "ωB97M-V_reaction_free_energy_at_1_bar_kJ_mol": {"100 °C": -111.5, "200 °C": -107.8, "300 °C": -103.8, "400 °C": -99.6}, "paths": [{"whole_spin": "singlet", "tries": 128, "path": "The lowest found. A lower one may exist.", "stages": [{"saddle_between": "the reactants' complex and the products' complex, by descents on the potential, whose saddle is like this one", "imaginary_mode_cm-1": "1480i", "enthalpy_over_the_free_reactants_at_298_K_kJ_mol": {"ωB97M-V": 6.8, "PW6B95-D3(BJ)": 3.8, "PBE0-D3(BJ)": -9.8, "r²SCAN-D4": -14.8, "CCSD(T)": 6.0, "range": "21.6 kJ/mol, 262% of their mean size", "signs": "differ"}, "of_which_zero_point_kJ_mol": -2.1, "entropy_at_298_K_J_mol_K": -173.4, "parting": ["Al–C 2.14 Å, order 0.65", "H–N 1.28 Å, order 0.39"], "forming": ["Al–N 1.93 Å, order 0.59", "H–C 1.48 Å, order 0.42"], "other_bonds_between_the_two": ["Al–H 1.77 Å, order 0.19"], "charge_on_the_first_reactants_atoms_e": -0.02, "structure_Å": "Al 0.00 0.00 0.00; C 0.74 1.80 0.21; H 1.17 2.18 -0.74; H -0.02 2.52 0.53; H 1.55 1.83 0.95; C 1.02 -1.59 -0.51; H 0.39 -2.49 -0.53; H 1.85 -1.79 0.18; H 1.46 -1.48 -1.52; C -1.17 -0.47 1.74; H -0.19 -0.48 2.26; H -1.78 0.28 2.27; H -1.60 -1.47 1.90; N -1.72 0.04 -0.87; H -1.72 -0.22 0.39; Si -2.45 -1.04 -2.03; H -3.21 -2.16 -1.41; H -1.49 -1.63 -3.01; N -3.39 0.29 -2.62; H -4.04 0.40 -3.38; Si -2.65 1.39 -1.51; H -3.55 2.02 -0.51; H -1.82 2.46 -2.13"}], "lowest_complexes_found": [{"what": "the reactants' complex", "enthalpy_over_the_free_reactants_at_298_K_kJ_mol": {"ωB97M-V": -86.1, "PW6B95-D3(BJ)": -85.6, "PBE0-D3(BJ)": -88.0, "r²SCAN-D4": -86.4, "range": "2.4 kJ/mol, 3% of their mean size", "signs": "agree"}, "entropy_at_298_K_J_mol_K": -171.6, "parting": ["Al–C 1.98 Å, order 1.05", "H–N 1.01 Å, order 0.90"], "forming": ["Al–N 2.06 Å, order 0.45", "H–C 3.14 Å, order 0.00"], "charge_on_the_first_reactants_atoms_e": -0.29}]}], "rates": {"°C": [100, 200, 300, 400], "log10_rate_constant_cm3_per_molecule_and_s": {"ωB97M-V": [-16.1, -15.8, -15.6, -15.5], "PW6B95-D3(BJ)": [-15.7, -15.6, -15.4, -15.3], "PBE0-D3(BJ)": [-14.1, -14.3, -14.3, -14.3], "r²SCAN-D4": [-13.4, -13.7, -13.9, -13.9], "CCSD(T)": [-16.0, -15.8, -15.6, -15.4], "range": [2.7, 2.1, 1.7, 1.6]}, "ωB97M-V_log10_chance_per_collision": [-6.6, -6.4, -6.3, -6.2], "ωB97M-V_limited_at_300_°C_by": "a saddle", "ωB97M-V_tunnelling_factor_at_the_highest_saddle": [2.5, 1.8, 1.5, 1.4]}, "doubts": ["Some of these results are doubtful; see the notes after them."], "notes_on_the_results": {"doubts": ["cyclo[NHSiH2NHSiH2] has an imaginary mode, of 164i cm⁻¹, which is counted as real. A lower structure may lie near."]}, "run_times": ["search over shapes, conformers and spins, with the learned potential OrbMol-v2, 4 runs (5 to 18 atoms): 9 to 73 s each on 4 vCPUs (AMD EPYC, Intel Xeon).", "ωB97X-D3(BJ) relaxations and vibrations, and single points in four functionals, in PySCF, 2 runs (5 to 13 atoms): 15 to 320 s each on 4 vCPUs (AMD EPYC).", "ωB97X-D3(BJ) relaxations and vibrations, and single points in four functionals, in PySCF, 2 runs (10 to 18 atoms): 187 to 1,465 s each on 8 vCPUs (AMD EPYC).", "search for a reaction's path, with the learned potential OrbMol-v2, 2 runs (23 atoms): 706 to 845 s each on 16 vCPUs (AMD EPYC).", "ωB97X-D3(BJ) saddle search and vibrations, and single points in four functionals, in PySCF (23 atoms): 1,891 s on 8 vCPUs (AMD EPYC).", "ωB97X-D3(BJ) relaxation of a complex, its vibrations, and single points in four functionals, in PySCF (23 atoms): 1,854 s on 8 vCPUs (AMD EPYC).", "CCSD(T) in a triple-zeta basis, and MP2 in that and a quadruple-zeta one, in PySCF (23 atoms): 3,205 s on 32 vCPUs (AMD EPYC).", "CCSD(T) in a triple-zeta basis, and MP2 in that and a quadruple-zeta one, in PySCF, 2 runs (10 to 13 atoms): 264 to 398 s each on 8 vCPUs (AMD EPYC).", "CCSD(T) in a triple-zeta basis, and MP2 in that and a quadruple-zeta one, in PySCF (18 atoms): 1,721 s on 16 vCPUs (AMD EPYC).", "CCSD(T) in a triple-zeta basis, and MP2 in that and a quadruple-zeta one, in PySCF (5 atoms): 7 s on 4 vCPUs (AMD EPYC)."]}